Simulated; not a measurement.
{"series": "Adsorption of MeOH on monoclinic HfO₂(-111)", "what_changes": "how the surface is ended", "about": "These values are gathered from the members' own records, and the series may have further members that aren't given here. A pair of members is compared in the methods that have both. The methods disagree on it if two put it in opposite orders, each by more than any stated margin, and it's otherwise too close to tell if one is within that margin. Signs are counted likewise. A percentage is null where the mean size is within the margin. Agreement between methods doesn't show that they're right.", "quantities": [{"quantity": "adsorption energy, in eV", "methods_and_checks": ["Plane-wave PAW DFT, with one adsorbate in a periodic slab's cell. A learned potential proposed the poses, r²SCAN+rVV10 relaxed the best, and the other functionals took its lowest structure, which they relaxed again on metals and left as it was elsewhere, so another form may be lower in them. Each value is for the lowest structure found in which the adsorbate stays whole, counted from the clean slab and the free adsorbate, and is negative for binding. A member that reacted in every start, or in effect in its lowest structure, is missing. Reactions weren't searched for and no barrier was calculated, so a member with no remark on a lower product may be only metastable too. Members can also differ in their cell, as each one's coverage shows, and unlike surfaces in their slab's thickness and in how fully they're ended."], "members": [{"member": "bare monoclinic HfO₂(-111)", "note": "0.8 per nm²; O bonded to the surface's Hf at 2.22 Å, hydrogen-bonded", "r²SCAN+rVV10": -1.54, "rev-vdW-DF2": -1.36, "RPBE-D3": -1.17, "HSE06-D3": -1.47, "ωB97M-V": -1.52}, {"member": "chlorinated monoclinic HfO₂(-111), with 2.3 terminal Cl and 6.9 bridging Cl per nm²", "note": "0.8 per nm²; O bonded to the surface's Hf at 2.46 Å, hydrogen-bonded; its class is unchecked against measurements", "r²SCAN+rVV10": -0.53, "rev-vdW-DF2": -0.44, "RPBE-D3": -0.27, "HSE06-D3": -0.49, "ωB97M-V": -0.56}, {"member": "fluorinated monoclinic HfO₂(-111), with 18.3 F per nm²", "note": "0.8 per nm²; O bonded to the surface's Hf at 2.24 Å, hydrogen-bonded, with 1 Hf–F bond of the slab opened; counted from a metastable form of the clean slab; its class is unchecked against measurements", "r²SCAN+rVV10": -1.34, "rev-vdW-DF2": -1.13, "RPBE-D3": -0.87, "HSE06-D3": -1.3, "ωB97M-V": -1.33}, {"member": "hydroxylated monoclinic HfO₂(-111), with 2.3 terminal OH and 2.3 bridging OH per nm²", "note": "0.8 per nm²; O bonded to the surface's Hf at 2.28 Å, hydrogen-bonded; its class is unchecked against measurements", "r²SCAN+rVV10": -1.45, "rev-vdW-DF2": -1.28, "RPBE-D3": -1.15, "HSE06-D3": -1.39, "ωB97M-V": -1.46}, {"member": "hydroxylated monoclinic HfO₂(-111), with 2.3 terminal OH, 2.3 bridging OH and 2.3 H₂O per nm²", "note": "0.8 per nm²; O bonded to the surface's Hf at 2.31 Å; its class is unchecked against measurements", "r²SCAN+rVV10": -1.21, "rev-vdW-DF2": -1.04, "RPBE-D3": -0.9, "HSE06-D3": -1.12, "ωB97M-V": -1.19}], "agreement": {"margin": 0.05, "all methods": {"on_each_member's_sign": {"agree": 5, "disagree": 0}, "on_each_pair's_order": {"agree": 8, "disagree": 0, "too_close_to_tell": 2}}, "rev-vdW-DF2 against r²SCAN+rVV10": {"on_each_member's_sign": {"agree": 5, "disagree": 0}, "on_each_pair's_order": {"agree": 10, "disagree": 0}, "mean_difference": 0.164, "mean_absolute_difference_as_percent_of_the_mean_size": 13.5, "mean_absolute_difference_in_changes_between_members_as_percent_of_their_mean_size": 11.1}, "RPBE-D3 against r²SCAN+rVV10": {"on_each_member's_sign": {"agree": 5, "disagree": 0}, "on_each_pair's_order": {"agree": 8, "disagree": 0, "too_close_to_tell": 2}, "mean_difference": 0.342, "mean_absolute_difference_as_percent_of_the_mean_size": 28.2, "mean_absolute_difference_in_changes_between_members_as_percent_of_their_mean_size": 21.7}, "HSE06-D3 against r²SCAN+rVV10": {"on_each_member's_sign": {"agree": 5, "disagree": 0}, "on_each_pair's_order": {"agree": 10, "disagree": 0}, "mean_difference": 0.06, "mean_absolute_difference_as_percent_of_the_mean_size": 4.9, "mean_absolute_difference_in_changes_between_members_as_percent_of_their_mean_size": 5.8}, "ωB97M-V against r²SCAN+rVV10": {"on_each_member's_sign": {"agree": 5, "disagree": 0}, "on_each_pair's_order": {"agree": 10, "disagree": 0}, "mean_difference": 0.002, "mean_absolute_difference_as_percent_of_the_mean_size": 1.5, "mean_absolute_difference_in_changes_between_members_as_percent_of_their_mean_size": 5.8}}}]}